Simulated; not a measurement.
{"series": "Paramagnetic pairs with F on a site of O in polar orthorhombic HfO₂, at the charge 0", "what_changes": "its partner (a small v is a vacancy)", "about": "These values are gathered from the members' own records, and the series may have further members that aren't given here. A pair of members is compared in the methods that have both. The methods disagree on it if two put it in opposite orders, each by more than any stated margin, and it's otherwise too close to tell if one is within that margin. Signs are counted likewise. A percentage is null where the mean size is within the margin. Agreement between methods doesn't show that they're right.", "quantities": [{"quantity": "the principal hyperfine coupling of ¹⁷⁷Hf, for the shell and along the axis where it's largest in HSE06, in MHz", "methods_and_checks": ["These are calculated by DFT in VASP, in HSE06, a dielectric-dependent PBE0, r²SCAN and PBEsol, all at HSE06's static structure, with no spin–orbit coupling. Even in the hybrids, a small isotropic part can be off by tens of per cent or more for that reason, as each record's tests on radicals show. Each cell has one k-point. For the same spin density a coupling goes as 1/S. Against measured couplings, HSE06's median error in size was 7% for nuclei other than transition-metal guests' own, which passed our check, and 39% for those, which missed it: d³ and d⁵ ions were too small, and the d⁷ and d⁸ ions of Co, Ni and Cu too large."], "members": [{"member": "C_O, S = 1/2", "note": "on site 1 of O's 2 kinds (3 Hf at a mean 2.10 Å in the crystal) and site 2 of O's 2 kinds (4 Hf at a mean 2.18 Å in the crystal); its own record has a further note; never the lowest charge", "HSE06": 116.0, "DD-PBE0": 114.0, "r²SCAN": 112.0, "PBEsol": 93.8}, {"member": "Mg_Hf, S = 1/2", "note": "on site 1 of O's 2 kinds (3 Hf at a mean 2.10 Å in the crystal); its own record has a further note; never the lowest charge", "HSE06": -16.5, "DD-PBE0": -15.9, "r²SCAN": -15.8, "PBEsol": -12.2}, {"member": "Si_Hf, S = 1/2", "note": "on site 1 of O's 2 kinds (3 Hf at a mean 2.10 Å in the crystal); its own record has a further note; never the lowest charge", "HSE06": 17.4, "DD-PBE0": 17.8, "r²SCAN": 17.0, "PBEsol": 19.9}, {"member": "Sr_Hf, S = 1/2", "note": "on site 1 of O's 2 kinds (3 Hf at a mean 2.10 Å in the crystal); its own record has a further note; never the lowest charge", "HSE06": 27.6, "DD-PBE0": 27.8, "r²SCAN": 25.9, "PBEsol": 23.2}, {"member": "Ti_Hf, S = 1/2", "note": "on site 1 of O's 2 kinds (3 Hf at a mean 2.10 Å in the crystal); its own record has a further note; the PAW file's error in its metal's a is large", "HSE06": 10.9, "DD-PBE0": 11.2, "r²SCAN": 11.5, "PBEsol": 14.6}, {"member": "Zr_Hf, S = 1/2", "note": "on site 1 of O's 2 kinds (3 Hf at a mean 2.10 Å in the crystal); its own record has a further note; a small coupling of Zr is rough; the PAW file's error in its metal's a is large", "HSE06": 26.1, "DD-PBE0": 26.5, "r²SCAN": 23.1, "PBEsol": 26.6}, {"member": "v_O, S = 1/2", "note": "on site 1 of O's 2 kinds (3 Hf at a mean 2.10 Å in the crystal) and site 2 of O's 2 kinds (4 Hf at a mean 2.18 Å in the crystal); its own record has a further note", "HSE06": 80.1, "DD-PBE0": 77.9, "r²SCAN": 84.5}]}, {"quantity": "the principal hyperfine coupling of ¹⁷O, for the shell and along the axis where it's largest in HSE06, in MHz", "methods_and_checks": ["These are calculated by DFT in VASP, in HSE06, a dielectric-dependent PBE0, r²SCAN and PBEsol, all at HSE06's static structure, with no spin–orbit coupling. Even in the hybrids, a small isotropic part can be off by tens of per cent or more for that reason, as each record's tests on radicals show. Each cell has one k-point. For the same spin density a coupling goes as 1/S. Against measured couplings, HSE06's median error in size was 7% for nuclei other than transition-metal guests' own, which passed our check, and 39% for those, which missed it: d³ and d⁵ ions were too small, and the d⁷ and d⁸ ions of Co, Ni and Cu too large."], "members": [{"member": "C_O, S = 1/2", "note": "on site 1 of O's 2 kinds (3 Hf at a mean 2.10 Å in the crystal) and site 2 of O's 2 kinds (4 Hf at a mean 2.18 Å in the crystal); its own record has a further note; never the lowest charge", "HSE06": -48.9, "DD-PBE0": -48.3, "r²SCAN": -53.0, "PBEsol": -45.4}, {"member": "Mg_Hf, S = 1/2", "note": "on site 1 of O's 2 kinds (3 Hf at a mean 2.10 Å in the crystal); its own record has a further note; never the lowest charge", "HSE06": -299.0, "DD-PBE0": -291.0, "r²SCAN": -323.0, "PBEsol": -205.0}, {"member": "Si_Hf, S = 1/2", "note": "on site 1 of O's 2 kinds (3 Hf at a mean 2.10 Å in the crystal); its own record has a further note; never the lowest charge", "HSE06": -103.0, "DD-PBE0": -102.0, "r²SCAN": -103.0, "PBEsol": -99.0}, {"member": "Sr_Hf, S = 1/2", "note": "on site 1 of O's 2 kinds (3 Hf at a mean 2.10 Å in the crystal); its own record has a further note; never the lowest charge", "HSE06": -249.0, "DD-PBE0": -242.0, "r²SCAN": -268.0, "PBEsol": -193.0}, {"member": "Ti_Hf, S = 1/2", "note": "on site 1 of O's 2 kinds (3 Hf at a mean 2.10 Å in the crystal); its own record has a further note; the PAW file's error in its metal's a is large", "HSE06": 5.1, "DD-PBE0": 5.1, "r²SCAN": 2.76, "PBEsol": 6.61}, {"member": "Zr_Hf, S = 1/2", "note": "on site 1 of O's 2 kinds (3 Hf at a mean 2.10 Å in the crystal); its own record has a further note; a small coupling of Zr is rough; the PAW file's error in its metal's a is large", "HSE06": -15.6, "DD-PBE0": -15.6, "r²SCAN": -20.9, "PBEsol": -12.6}, {"member": "v_O, S = 1/2", "note": "on site 1 of O's 2 kinds (3 Hf at a mean 2.10 Å in the crystal) and site 2 of O's 2 kinds (4 Hf at a mean 2.18 Å in the crystal); its own record has a further note", "HSE06": -9.79, "DD-PBE0": -9.71, "r²SCAN": -11.6, "PBEsol": -7.77}], "agreement": {"margin": 1.0, "all methods": {"on_each_member's_sign": {"agree": 7, "disagree": 0}, "on_each_pair's_order": {"agree": 21, "disagree": 0}}, "DD-PBE0 against HSE06": {"on_each_member's_sign": {"agree": 7, "disagree": 0}, "on_each_pair's_order": {"agree": 21, "disagree": 0}, "mean_difference": 2.38, "mean_absolute_difference_as_percent_of_the_mean_size": 2.3, "mean_absolute_difference_in_changes_between_members_as_percent_of_their_mean_size": 2.6}, "r²SCAN against HSE06": {"on_each_member's_sign": {"agree": 7, "disagree": 0}, "on_each_pair's_order": {"agree": 21, "disagree": 0}, "mean_difference": -8.08, "mean_absolute_difference_as_percent_of_the_mean_size": 7.7, "mean_absolute_difference_in_changes_between_members_as_percent_of_their_mean_size": 7.4}, "PBEsol against HSE06": {"on_each_member's_sign": {"agree": 7, "disagree": 0}, "on_each_pair's_order": {"agree": 21, "disagree": 0}, "mean_difference": 23.4, "mean_absolute_difference_as_percent_of_the_mean_size": 22.5, "mean_absolute_difference_in_changes_between_members_as_percent_of_their_mean_size": 26.1}}}]}